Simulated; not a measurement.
{"formula": "InNb4Te8", "space_group": "Imm2", "property": "effective masses", "method": {"name": "r²SCAN+rVV10 without spin–orbit coupling or phonons, as the bare bands' conductivity masses, averaged over each edge's carriers at 300 K", "program": "The DFT code and BoltzTraP2 26.3.1", "known_error": "We have no test on magnets, whose masses depend strongly on the functional."}, "notes": ["A carrier's mass is the harmonic mean over directions.", "The distance to the next band is the least at one k-point, among the states within 0.1 eV of the edge.", "A density-of-states mass is that of one band with both spins which would hold as many carriers.", "Spin–orbit coupling on its heavy atoms can change the masses markedly.", "The moments are held in their order, which a real crystal may have lost at 300 K. Another order, even of nearly the same energy, can halve or double a heavy mass.", "Coordinates of k are in the reciprocal axes of the conventional cell.", "The remaining notes are on the crystal's structure and ground state.", "r²SCAN+rVV10 can choose the wrong magnetic order, or give one to a crystal that really has none."], "caution": "Some of these results are doubtful; see the notes after them.", "structure": {"cell": {"a": 7.908, "b": 8.123, "c": 11.311}, "sites": [["In", "2a", 0, 0, 0], ["Nb", "4c", 0.1903, 0, 0.4118], ["Nb", "4d", 0, 0.2103, 0.6073], ["Te", "4c", 0.2638, 0, 0.6485], ["Te", "4c", 0.2754, 0, 0.1502], ["Te", "4d", 0, 0.2753, 0.3727], ["Te", "4d", 0, 0.2856, 0.8697]], "relaxed_in": "r²SCAN+rVV10", "starting_structure": "a guess, made by putting other elements into another crystal's structure, and relaxing or resizing it with learned potentials"}, "values": {"electron_mass_mₑ": 1.1, "electron_masses_by_direction_mₑ": {"along b": 0.53, "along a": 2.0, "along c": 3.3}, "electron_density_of_states_mass_mₑ": 0.8, "effective_density_of_conduction_states_at_300_K_per_cm3": 1.8e+19, "conduction_bottom_at": "zone-boundary point k = (0, 0, 1)", "distance_to_the_next_conduction_band_of_its_spin_eV": 0.35, "distance_to_the_conduction_bottom_of_the_other_spin_eV": 0.12, "hole_mass_mₑ": 2.6, "hole_masses_by_direction_mₑ": {"along b": 1.3, "along c": 4.5, "along a": 6.7}, "hole_density_of_states_mass_mₑ": 2.7, "effective_density_of_valence_states_at_300_K_per_cm3": 1.1e+20, "valence_top_at": "near k = (0, 0, 0.65)", "distance_to_the_next_valence_band_of_its_spin_eV": 0.21, "distance_to_the_valence_top_of_the_other_spin_eV": 0.12}, "ground_state": {"method": "r²SCAN+rVV10", "program": "dft", "energy_above_hull_meV_per_atom": 0, "magnetic_order": "ferromagnetic"}, "notes_on_the_results": {"notes": ["The gap of these bands, 0.18 eV, is well under HSE06's, 0.62, but HSE06 can overstate the gaps of such compounds, so either may be the nearer.", "The real crystal may be a metal, without these band edges.", "The remaining notes are on the crystal's structure and ground state.", "The crystal's relaxation began in space group F-43m with 13 atoms in the primitive cell, and didn't keep that symmetry.", "Calculated moments can open a gap as narrow as this crystal's in one that is really a metal, as r²SCAN's do in TaSe₂, though a real gap may also be wider."]}, "run_times": {"this_property": ["r²SCAN+rVV10 single point with band energies, 7 runs (13 atoms, 128 k-points, spin-polarised): from 24 s (bands at 1 k-point) to 2.3 min (bands at 320 k-points) on 16 vCPUs (AMD EPYC), summing to 9.2 min.", "BoltzTraP2, band interpolation and Boltzmann transport (13 atoms, 13 bands, 507 irreducible k-points): 15 s on 4 vCPUs (AMD EPYC).", "Together these used 2.5 vCPU-hours."]}}